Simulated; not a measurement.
{"formula": "K2ReO3", "space_group": "P6_3/mcm", "property": "effective masses", "method": {"name": "r²SCAN without spin–orbit coupling or phonons, as the bare bands' conductivity masses, averaged over each edge's carriers at 300 K", "program": "The DFT code and BoltzTraP2 26.3.1"}, "notes": ["A carrier's mass is the harmonic mean over directions.", "The distance to the next band is the least at one k-point, among the states within 0.1 eV of the edge.", "A density-of-states mass gives the effective density of states at 300 K, and can lie under the conductivity mass where a band isn't parabolic.", "Spin–orbit coupling on its heavy atoms can change the masses markedly.", "The remaining notes are on the crystal's structure and ground state.", "The gap in r²SCAN is typically 20 to 30% too narrow, by our tests.", "With spin–orbit coupling a gap in r²SCAN is usually too narrow, so it needn't be nearer the real one than the gap without."], "caution": "Some of these results are doubtful; see the notes after them.", "values": {"electron_mass_mₑ": 23, "electron_masses_by_direction_mₑ": {"in the ab plane": 41, "along c": 12}, "electron_density_of_states_mass_mₑ": 19, "effective_density_of_conduction_states_at_300_K_per_cm3": 2.2e+21, "conduction_bottom_at": "Γ", "distance_to_the_next_conduction_band_eV": 0.0, "hole_mass_mₑ": 8.5, "hole_masses_by_direction_mₑ": {"in the ab plane": 8.0, "along c": 9.7}, "hole_density_of_states_mass_mₑ": 11, "effective_density_of_valence_states_at_300_K_per_cm3": 9.4e+20, "valence_top_at": "M", "distance_to_the_next_valence_band_eV": 0.0}, "structure": {"cell": {"a": 6.09, "c": 13.394}, "sites": [["K", "4c", "1/3", "2/3", 0.25], ["K", "4d", "1/3", "2/3", 0], ["Re", "4e", 0, 0, 0.1628], ["O", "12k", 0.2879, 0, 0.1281]], "relaxed_in": "r²SCAN", "starting_structure": "a guess, made by putting other elements into another crystal's structure, and relaxing or resizing it with learned potentials"}, "ground_state": {"method": "r²SCAN", "program": "dft", "energy_above_hull_meV_per_atom": 0, "magnetic_order": "none"}, "notes_on_the_results": {"on_the_method": {"known_error": "We have no test on bands as narrow as its electrons' and holes', whose masses depend strongly on the functional, and whose real carriers often hop as small polarons."}}, "run_times": {"this_property": ["r²SCAN single point with band energies, 2 runs (24 atoms, 32 k-points): 24 s (bands at 16 k-points) and 24 s (bands at 8 k-points) on 4 vCPUs (Intel Xeon).", "r²SCAN single point with band energies, 4 runs (24 atoms, 32 k-points): from 14 s (bands at 243 k-points) to 62 s (bands at 320 k-points) on 16 vCPUs, summing to 2.2 min.", "BoltzTraP2, band interpolation and Boltzmann transport (24 atoms, 14 bands, 333 irreducible k-points): 14 s on 4 vCPUs (AMD EPYC).", "Together these used 39 vCPU-minutes."]}}